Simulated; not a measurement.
{"formula": "La2AuGaAl6", "space_group": "P4mm", "property": "orbital make-up of the electronic states", "method": {"name": "r²SCAN, with Löwdin's projections of the states", "program": "our DFT code", "known_error": "In our tests on 61 crystals, our DFT code and VASP agreed within 0.05 eV on a centre and 1 point on a share nine times in ten, but another choice of orbitals often changes a share by 10 to 60% of itself, and typically moves a centre by 0.1 eV, or by 0.3 for an early metal's d and 0.7 for a metal's p."}, "notes": ["Our DFT code projects the states on free atoms' orbitals, made orthogonal by Löwdin's method, and our own script averages over energy, so counts and shares are approximate.", "A shell's centre is the mean energy of the middle 80% of its filled states, over all its element's atoms, and its marks are the means around their 10% and 90% points. Its count includes its share of the bonds, so a formally empty shell has one too.", "Energies are from the Fermi level, and states are counted down to −12 eV, or −17 for La 5d, Ga 4s, Ga 4p and Al 3p. A shell may have gaps between its marks, so its centre is a mean and needn't be a level. Weight in a distant band can pull a mark far out, and the centre too.", "Densities of states are of both spins, and are converged to about 5%, except beside narrow peaks and in dips. Those at the Fermi level are averaged over about 0.1 eV, so beside a steep edge they take in its tail.", "The rest of the states lies in shells that aren't named, such as most elements' outer s, or in no orbital, as between the atoms. Most metals' empty p shells aren't projected on, so their neighbours' counts and shares take in part of that weight.", "The d shell of La is wide enough to take in part of the neighbours' states, so its weight in the filled states and at the Fermi level can be too high.", "The f shell of La is empty in the free atom, so its count is mixed in from other states, and its weight in the filled states and at the Fermi level depends much on the projection.", "These states are calculated without spin–orbit coupling, which would split Au 5d."], "structure": {"cell": {"a": 4.352, "c": 10.964}, "sites": [["La", "1a", 0, 0, 0], ["La", "1b", 0.5, 0.5, 0.4956], ["Au", "1a", 0, 0, 0.6219], ["Ga", "1b", 0.5, 0.5, 0.1172], ["Al", "1a", 0, 0, 0.3924], ["Al", "1b", 0.5, 0.5, 0.8889], ["Al", "2c", 0.5, 0, 0.2505], ["Al", "2c", 0.5, 0, 0.7477]], "relaxed_in": "r²SCAN", "starting_structure": "a guess, made by putting other elements into another crystal's structure, and relaxing or resizing it with learned potentials"}, "values": {"filled_shells": {"La 5d": {"electrons_per_atom": 2.2, "centre_eV": -2.54, "lower_mark_eV": -6.7, "upper_mark_eV": -0.6}, "La 4f": {"electrons_per_atom": 0.2, "centre_eV": -1.66, "lower_mark_eV": -5.1, "upper_mark_eV": -0.2}, "Au 5d": {"electrons_per_atom": 9.5, "centre_eV": -5.92, "lower_mark_eV": -6.7, "upper_mark_eV": -4.6}, "Ga 4s": {"electrons_per_atom": 1.0, "centre_eV": -7.43, "lower_mark_eV": -9.6, "upper_mark_eV": -3.3}, "Ga 4p": {"electrons_per_atom": 2.3, "centre_eV": -3.38, "lower_mark_eV": -6.8, "upper_mark_eV": -1.0}, "Al 3p": {"electrons_per_atom": 2.1, "centre_eV": -3.48, "lower_mark_eV": -7.7, "upper_mark_eV": -1.0}}, "states_at_the_fermi_level_per_eV_per_atom": 0.25, "mean_states_per_eV_per_atom_in_ranges_from_the_fermi_level": {"−1.5 to 0 eV": 0.34, "−0.3 to 0 eV": 0.29, "0 to 0.3 eV": 0.34, "0 to 1.5 eV": 0.55}, "shares_at_the_fermi_level_percent": {"Al 3p": 35, "La 5d": 30, "Ga 4p": 8, "La 4f": 7, "Ga 4s": 3, "Au 5d": 1, "the rest": 16}, "states_at_the_fermi_level_per_eV_per_atom_of_its_element": {"La 5d": 0.38, "La 4f": 0.09, "Au 5d": 0.036, "Ga 4s": 0.063, "Ga 4p": 0.2, "Al 3p": 0.15}}, "ground_state": {"method": "r²SCAN", "program": "our DFT code", "energy_above_hull_meV_per_atom": 0, "magnetic_order": "none"}, "notes_on_the_results": {"notes": ["Within 1.5 eV of the Fermi level the density of states, per eV and atom and averaged over about 0.1 eV, is highest (1.00) at the upper end of that range. Within 1.5 eV of the Fermi level it is lowest (0.20) at +0.05 eV."]}, "run_times": {"this_property": ["Our DFT code, r²SCAN single point with density of states (10 atoms, 256 k-points, 1,350-point k-mesh for the density of states): 24 s on 16 vCPUs (AMD EPYC)."]}}